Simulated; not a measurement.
{"formula": "Ba3Sr2Si2N6", "space_group": "C2/c", "property": "dielectric response", "method": {"name": "r²SCAN perturbation theory, at 0 K", "program": "dft", "known_error": "In our tests against measurements, in r²SCAN, electronic permittivities of main-group and closed-shell compounds were typically 4% too high (65 crystals), and static ones under 20 were 4% off (85, mostly measured at room temperature)."}, "notes": ["The indices and the reflectance, at normal incidence, hold well below the gap and above the vibrations, and the polarisability is by Clausius and Mossotti's relation. A single permittivity is a mean over directions, and the single index and the reflectance follow from the mean electronic permittivity. The principal indices are listed lowest first, and the birefringence is their spread.", "Tensors have x along a and y in the plane of a and b, and a Born tensor is that of the atom at its site's listed position, with a row for each direction of the field. An element's sites are numbered in the structure's order.", "The listed frequencies are harmonic, at Γ and transverse, with each degenerate set given once. Stability away from Γ wasn't calculated.", "The remaining notes are on the crystal's structure and ground state.", "The gap in r²SCAN is typically 20 to 30% too narrow, by our tests."], "caution": "Some of these results are doubtful; see the notes after them.", "structure": {"cell": {"a": 10.289, "b": 6.895, "c": 13.564, "beta": 100.5}, "sites": [["Ba", "4e", 0, 0.1032, 0.25], ["Ba", "8f", 0.0576, 0.2336, 0.9918], ["Sr", "8f", 0.1548, 0.4377, 0.7128], ["Si", "8f", 0.2235, 0.3561, 0.4241], ["N", "8f", 0.0683, 0.4482, 0.3744], ["N", "8f", 0.1601, 0.0841, 0.6509], ["N", "8f", 0.2168, 0.0943, 0.4447]], "relaxed_in": "r²SCAN", "starting_structure": "a guess, made by putting other elements into another crystal's structure, and relaxing or resizing it with learned potentials"}, "values": {"static_permittivity": 18.9, "electronic_permittivity": 5.47, "ionic_permittivity": 13.4, "refractive_index": 2.34, "principal_refractive_indices": [2.313, 2.349, 2.353], "birefringence": 0.04, "reflectance_below_the_gap": 0.161, "electronic_polarisability_Å3_per_formula_unit": 33.8, "static_permittivity_tensor": [[20.8, 0, 1.4], [0, 18.4, 0], [1.4, 0, 17.5]], "electronic_permittivity_tensor": [[5.51, 0, -0.02], [0, 5.54, 0], [-0.02, 0, 5.35]], "born_charges_e": [{"site": "Ba1", "mean": 2.65, "tensor": [[2.53, 0, -0.18], [0, 2.4, 0], [-0.19, 0, 3.01]]}, {"site": "Ba2", "mean": 2.65, "tensor": [[2.67, -0.05, -0.13], [-0.16, 3.08, -0.1], [-0.06, -0.14, 2.19]]}, {"site": "Sr", "mean": 2.35, "tensor": [[2.39, -0.32, 0.14], [-0.34, 2.02, 0.47], [-0.03, 0.39, 2.62]]}, {"site": "Si", "mean": 2.57, "tensor": [[2.98, -0.05, -0.05], [-0.09, 2.03, -0.86], [-0.15, -0.88, 2.7]]}, {"site": "N1", "mean": -3.0, "tensor": [[-3.39, 0.61, -0.38], [0.39, -2.74, 0.18], [-0.24, 0.17, -2.88]]}, {"site": "N2", "mean": -2.98, "tensor": [[-3.42, -0.49, 0.52], [-0.4, -2.54, 0.47], [0.56, 0.48, -2.99]]}, {"site": "N3", "mean": -2.9, "tensor": [[-2.5, -0.21, -0.02], [-0.18, -3.05, 0.15], [0.02, 0.29, -3.15]]}], "infrared_active_frequencies_cm-1": [50, 52, 65, 81, 86, 100, 119, 125, 126, 134, 138, 153, 177, 189, 194, 208, 223, 253, 285, 289, 319, 338, 403, 408, 465, 468, 515, 517, 637, 642, 691, 712, 722, 764, 776, 799], "permittivity_that_each_adds": [0.39, 0.29, 0.55, 0.76, 1.95, 0.07, 0.13, 0.34, 0.19, 0.77, 0.1, 0.25, 2.13, 0.21, 0.05, 1.57, 1.66, 0.02, 0.32, 0.07, 0.02, 0.0, 0.05, 0.1, 0.18, 0.04, 0.08, 0.0, 0.11, 0.31, 0.2, 0.02, 0.21, 0.0, 0.28, 0.03], "other_optical_frequencies_cm-1": [53, 65, 79, 81, 88, 93, 100, 102, 111, 128, 128, 153, 155, 157, 173, 194, 198, 234, 241, 258, 267, 349, 365, 394, 409, 428, 430, 459, 461, 550, 561, 583, 585, 702, 704, 747, 750, 808, 812], "highest_polar_longitudinal_frequency_cm-1": 853}, "ground_state": {"method": "r²SCAN", "program": "dft", "energy_above_hull_meV_per_atom": 0, "magnetic_order": "none"}, "notes_on_the_results": {"notes": ["The k-mesh may be coarse for the vibrations. It wasn't refined further, since a small error in their forces would change the static permittivity by under 4%.", "Of the 13.4 that the ions add to the mean permittivity, 2.13 comes from the vibration at 177 cm⁻¹ (kinetic energy 53% N, 22% Si and 18% Sr), 1.95 from that at 86 cm⁻¹ (57% Ba, 21% Sr and 15% N) and 1.66 from that at 223 cm⁻¹ (44% Sr, 34% N and 18% Si). The lowest vibration that adds 0.1 or more is at 50 cm⁻¹ (94% Ba), and adds 0.39. The polar vibrations' mean frequency, weighted by what each adds and taken over inverse squares, is 114 cm⁻¹.", "The lowest optical vibration's kinetic energy is 94% Ba, and the highest one's 70% N and 30% Si.", "The structure's symmetry forbids piezoelectricity."]}, "run_times": {"this_property": ["r²SCAN DFPT Γ-point phonons, permittivity and Born charges with their ground state (26 atoms, 32 k-points, further k-points of its own for the field's response): 65 s on 16 vCPUs (AMD EPYC)."]}}